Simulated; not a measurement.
{"title": "Cl dissolved in V₂N, between its sites and at its vacancies", "series": ["Cl in conducting nitrides, at vacancies", "Cl in conducting nitrides, between the sites", "Light impurities in V₂N, at N vacancies", "Light impurities in V₂N, at V vacancies", "Light impurities in V₂N, between the sites"], "method": "Plane-wave PAW DFT in VASP 6.6.1, in a neutral periodic cell of the ideal crystal, of fixed size, with no spin–orbit coupling. The supercells have no spin, though PBEsol tested the guest's main structures for a moment. The learned potentials PET-MAD-S 1.6 and PET-OMat-S 1.0 proposed structures and shaped the optimiser's steps, and give none of the values. r²SCAN relaxed them with quicker settings: a coarse 2×2×2 k-mesh, a smearing of 0.2 eV, a cutoff of 400 eV, and softer PAW datasets, some with fewer semicore shells. Those also gave the guest's force constants, by central differences with the host held still. Its final energies are single points at 500 eV, with the recommended or harder datasets, on a 6×6×6 mesh in the coarse mesh's density (Harris's energy), extrapolated from a smearing of 0.1 eV to none. For those each structure was given any symmetry that it had within 0.1 Å, and stretched to those datasets' lattice, which was relaxed at 800 eV. r²SCAN+rVV10, PBEsol and RPBE gave single points at those structures on the coarse mesh, stretched to each one's own lattice (for r²SCAN+rVV10 only to first order, by the pressure), and take r²SCAN's correction for the mesh and its force constants. Each relaxed its own gases and elements.", "search": "Each potential relaxed the guest from starts all over the crystal and within 2.8 Å of each vacancy, and shook the lowest forms. Forms with a neighbour of another element in the vacancy, and the guest at that neighbour's site, were also sought. r²SCAN screened the unlike low ones by single points, and relaxed the likeliest. A lower form can be missed, and the guest meets no other defect or guest. Twenty random cases were searched again, harder and from another seed but with the same potentials. They gave no lower interstitial, and one trap that was 0.04 eV lower. ", "definitions": "A solution energy is that of putting one guest atom in the crystal, in the lowest form found, and is positive where that costs energy. It's static unless it has the zero-point energies, of the guest and the gas alone. At a vacancy the guest may take the empty site or lie beside it, and the removed atom joins its own pure element (N₂ gas; body-centred cubic V), so those energies are lower in a crystal that is poor in that element, and the sites are not for one equilibrium. A binding energy is that gained when an interstitial guest meets a vacancy that is already there. A solubility is the guests per host atom in equilibrium with 1 bar of each named gas, for an ideal gas and guests that don't meet. Above about −2 it only says how far the guest's activity must fall for the solution to be dilute, and any compound that the guest forms with the host would cap it. Values at a temperature count the guest's own harmonic vibrations and its equivalent places, but not the host's vibrations, expansion, melting or changes of phase, which can be worth a decade or two. A relaxation volume is the defect's swelling of the crystal at a fixed shape: the rise in the cell's pressure times its volume, over the bulk modulus for an even scaling of the perfect crystal. A free crystal's can differ much where the crystal is anisotropic or its atoms shift under pressure, and a small one even in sign. The strain energy is roughly what the even swelling would release, and hasn't been taken off.", "known_errors": "We found no sound measurement for this sort of guest and host, so these values are unchecked. In tests, a still finer mesh moved solution and binding energies by up to 0.07 eV (6%) in eight cases, harder datasets at 600 eV by up to 0.04 eV (1%) in six, and a self-consistent density moved five solution energies by up to 0.03 eV (1%). Seventeen metals' vacancies were within 3% of a second program's. The fine mesh's own correction can be 0.6 eV (20 to 60%), so the other methods, which borrow it, aren't wholly independent. The cell's size wasn't tested. Relaxation volumes come from the coarse mesh, and were up to 12% off for five interstitials, and probably about 20% for copper's vacancy, though one doubtful test gave 50%.", "doubts": ["Some of these results are doubtful; see the notes after them."], "host": {"name": "V₂N", "structure": "ε-Fe₂N type, a hexagonal metal with half its octahedral holes filled", "space_group": "P-31m (162)", "r²SCAN lattice constants, Å": [4.882, 4.882, 4.52], "r²SCAN bulk modulus, under a uniform stretch with no relaxation, GPa": 287, "supercell": "108 sites, about 11 Å or more from their images", "formation energy, eV per atom": {"r²SCAN": -1.08, "r²SCAN+rVV10": -1.13, "PBEsol": -1.12, "RPBE": -0.84}, "r²SCAN mean Bader charges, e": {"V": 0.87, "N": -1.75}}, "forms": {"as an interstitial": {"solution energy, eV": {"from Cl₂ gas": {"static": {"r²SCAN": 4.11, "r²SCAN+rVV10": 3.94, "PBEsol": 3.72, "RPBE": 4.4}, "with zero-point energies": {"r²SCAN": 4.16, "r²SCAN+rVV10": 3.99, "PBEsol": 3.77, "RPBE": 4.45}}, "from HCl, leaving H₂": {"static": {"r²SCAN": 5.08, "r²SCAN+rVV10": 4.9, "PBEsol": 4.66, "RPBE": 5.31}, "with zero-point energies": {"r²SCAN": 5.11, "r²SCAN+rVV10": 4.93, "PBEsol": 4.68, "RPBE": 5.33}}}, "agreement": "r²SCAN, r²SCAN+rVV10, PBEsol and RPBE put the static solution energy from Cl₂ gas from 3.72 to 4.40 eV, a spread of 17% of r²SCAN's value.", "log₁₀ of the solubility in this form": {"under Cl₂": {"100 °C": {"r²SCAN": -61.2, "r²SCAN+rVV10": -58.8, "PBEsol": -56.0, "RPBE": -65.1}, "400 °C": {"r²SCAN": -36.0, "r²SCAN+rVV10": -34.7, "PBEsol": -33.3, "RPBE": -38.2}, "800 °C": {"r²SCAN": -24.2, "r²SCAN+rVV10": -23.4, "PBEsol": -22.6, "RPBE": -25.6}}, "under HCl and H₂": {"100 °C": {"r²SCAN": -74.5, "r²SCAN+rVV10": -72.0, "PBEsol": -68.8, "RPBE": -77.5}, "400 °C": {"r²SCAN": -43.6, "r²SCAN+rVV10": -42.2, "PBEsol": -40.5, "RPBE": -45.3}, "800 °C": {"r²SCAN": -29.1, "r²SCAN+rVV10": -28.3, "PBEsol": -27.3, "RPBE": -30.2}}}, "r²SCAN's lowest form": {"form": "The guest is on a site of N, 0.04 Å from its centre. Site with no atom of its own within 0.7 Å: N (2.9 Å from the guest). An atom of N (3.6 Å from the guest) lies off the sites, or shares one. An atom of N (3.6 Å from the guest) lies off the sites, or shares one.", "guest's nearest atoms' distances, Å": {"V": [2.15, 2.15, 2.18, 2.18, 2.21, 2.21]}, "guest's Bader charge, e": -1.3, "guest's Bader volume, Å³": 14.4, "quanta of the guest's vibrations, meV": [43, 49, 50], "relaxation volume, Å³": 15.2, "strain energy of the fixed cell, eV": 0.19, "atoms around the guest (x y z from it, Å)": "V 0.89 1.61 1.12; V 1.84 -0.03 -1.12; V -1.75 0.12 1.30; V -0.77 -1.58 -1.30; V -0.96 1.52 -1.28; V 0.83 -1.59 1.28; N 0.03 -2.85 -0.01; N -2.45 1.45 0.01; V -1.61 -2.84 1.17; V -3.26 0.02 -1.17; V 3.29 -0.01 1.08; V 1.64 2.85 -1.08"}, "other low forms": [{"static energy over that form, eV": {"r²SCAN": 0.08, "r²SCAN+rVV10": 0.08, "PBEsol": 0.12, "RPBE": 0.11}, "in r²SCAN": {"form": "The guest is on a site of N, 0.04 Å from its centre. An atom of N (3.7 Å from the guest) lies off the sites, or shares one.", "guest's nearest atoms' distances, Å": {"V": [2.17, 2.17, 2.18, 2.19, 2.2, 2.21], "N": [2.82]}, "guest's Bader charge, e": -1.26, "guest's Bader volume, Å³": 14.4, "quanta of the guest's vibrations, meV": [45, 48, 50], "relaxation volume, Å³": 15.3, "strain energy of the fixed cell, eV": 0.19, "atoms around the guest (x y z from it, Å)": "V 0.91 1.61 1.13; V -1.76 0.14 1.27; V -0.80 -1.56 -1.30; V 0.82 -1.57 1.29; V 1.74 0.12 -1.33; V -0.95 1.54 -1.26; N 0.01 -2.82 -0.01; N -2.47 1.47 0.00; N 2.48 1.49 -0.17; V 3.25 0.07 1.09; V -1.63 -2.81 1.16; V 1.65 -2.82 -1.17; V -3.28 0.06 -1.16"}}, {"static energy over that form, eV": {"r²SCAN": 0.1, "r²SCAN+rVV10": 0.1, "PBEsol": 0.21, "RPBE": 0.11}, "in r²SCAN": {"form": "The guest is on a site of N, 0.55 Å from its centre. Site with no atom of its own within 0.7 Å: V (1.5 Å from the guest). An atom of V (2.2 Å from the guest) lies off the sites, or shares one. An atom of N (2.7 Å from the guest) lies off the sites, or shares one.", "guest's nearest atoms' distances, Å": {"V": [2.16, 2.16, 2.21, 2.24, 2.32, 2.54], "N": [2.66, 2.73]}, "guest's Bader charge, e": -1.07, "guest's Bader volume, Å³": 14.4, "quanta of the guest's vibrations, meV": [39, 44, 54], "relaxation volume, Å³": 15.6, "strain energy of the fixed cell, eV": 0.19, "atoms around the guest (x y z from it, Å)": "V 1.30 1.33 1.10; V -1.99 -0.38 0.75; V 0.75 -1.90 0.83; V -1.02 1.10 -1.67; V 1.63 -0.33 -1.61; V -0.92 -1.78 -1.56; N -0.07 -0.36 -2.63; N 2.46 1.08 -0.49; N -2.56 1.12 -0.42; N -0.09 2.51 1.86; V -1.74 2.51 0.74; N -0.10 -3.16 -0.43; V -0.89 1.08 2.96; V 3.28 -0.34 0.73; V 1.61 2.50 -1.62; V 1.58 -0.34 3.01; N 2.40 -1.74 1.85"}}]}, "at the N vacancy": {"site": "N has 2 kinds of site, and its lowest vacancy found is on the Wyckoff site 2d with or without the guest.", "lone vacancy's formation energy, eV": {"r²SCAN": 3.64, "r²SCAN+rVV10": 3.81, "PBEsol": 3.77, "RPBE": 2.86}, "solution energy, with the making of the vacancy, eV": {"from Cl₂ gas": {"static": {"r²SCAN": 5.41, "r²SCAN+rVV10": 5.4, "PBEsol": 5.28, "RPBE": 5.15}, "with zero-point energies": {"r²SCAN": 5.47, "r²SCAN+rVV10": 5.45, "PBEsol": 5.34, "RPBE": 5.2}}, "from HCl, leaving H₂": {"static": {"r²SCAN": 6.39, "r²SCAN+rVV10": 6.36, "PBEsol": 6.22, "RPBE": 6.06}, "with zero-point energies": {"r²SCAN": 6.41, "r²SCAN+rVV10": 6.39, "PBEsol": 6.25, "RPBE": 6.08}}}, "binding energy, eV": {"static": {"r²SCAN": 2.34, "r²SCAN+rVV10": 2.35, "PBEsol": 2.21, "RPBE": 2.1}, "with zero-point energies": {"r²SCAN": 2.34, "r²SCAN+rVV10": 2.35, "PBEsol": 2.21, "RPBE": 2.1}}, "agreement": "r²SCAN, r²SCAN+rVV10, PBEsol and RPBE put the static binding energy from 2.10 to 2.35 eV, a spread of 11% of r²SCAN's value.", "log₁₀ of the vacancies per host atom that would trap half of the guests": {"100 °C": {"r²SCAN": -31.6, "r²SCAN+rVV10": -31.8, "PBEsol": -30.0, "RPBE": -28.5}, "400 °C": {"r²SCAN": -17.4, "r²SCAN+rVV10": -17.5, "PBEsol": -16.6, "RPBE": -15.7}, "800 °C": {"r²SCAN": -10.7, "r²SCAN+rVV10": -10.8, "PBEsol": -10.3, "RPBE": -9.7}}, "in r²SCAN": {"form": "The guest is on a site of N, 0.0 Å from its centre.", "guest's nearest atoms' distances, Å": {"V": [2.19, 2.19, 2.19, 2.19, 2.19, 2.19]}, "guest's Bader charge, e": -1.27, "guest's Bader volume, Å³": 14.4, "quanta of the guest's vibrations, meV": [48, 49, 49], "relaxation volume, Å³": 10.9, "strain energy of the fixed cell, eV": 0.09, "atoms around the guest (x y z from it, Å)": "V -1.78 -0.09 1.27; V -0.81 1.58 -1.27; V -0.96 -1.50 -1.27; V 0.96 -1.50 1.27; V 0.81 1.58 1.27; V 1.78 -0.09 -1.27; N 0.00 2.87 0.00; N -2.48 -1.43 0.00; N 2.48 -1.43 0.00; V -1.64 2.85 1.16; V -1.65 -2.85 1.16; V -3.29 -0.01 -1.16; V 3.29 -0.01 1.16; V 1.65 -2.85 -1.16; V 1.64 2.85 -1.16"}}, "at the V vacancy": {"lone vacancy's formation energy, eV": {"r²SCAN": 2.73, "r²SCAN+rVV10": 2.87, "PBEsol": 2.99, "RPBE": 2.48}, "solution energy, with the making of the vacancy, eV": {"from Cl₂ gas": {"static": {"r²SCAN": 3.5, "r²SCAN+rVV10": 3.38, "PBEsol": 3.32, "RPBE": 3.66}, "with zero-point energies": {"r²SCAN": 3.54, "r²SCAN+rVV10": 3.42, "PBEsol": 3.36, "RPBE": 3.7}}, "from HCl, leaving H₂": {"static": {"r²SCAN": 4.48, "r²SCAN+rVV10": 4.35, "PBEsol": 4.26, "RPBE": 4.57}, "with zero-point energies": {"r²SCAN": 4.48, "r²SCAN+rVV10": 4.36, "PBEsol": 4.26, "RPBE": 4.58}}}, "binding energy, eV": {"static": {"r²SCAN": 3.33, "r²SCAN+rVV10": 3.43, "PBEsol": 3.39, "RPBE": 3.22}, "with zero-point energies": {"r²SCAN": 3.35, "r²SCAN+rVV10": 3.45, "PBEsol": 3.41, "RPBE": 3.23}}, "agreement": "r²SCAN, r²SCAN+rVV10, PBEsol and RPBE put the static binding energy from 3.22 to 3.43 eV, a spread of 6% of r²SCAN's value.", "log₁₀ of the vacancies per host atom that would trap half of the guests": {"100 °C": {"r²SCAN": -45.8, "r²SCAN+rVV10": -47.1, "PBEsol": -46.6, "RPBE": -44.2}, "400 °C": {"r²SCAN": -25.5, "r²SCAN+rVV10": -26.3, "PBEsol": -26.1, "RPBE": -24.7}, "800 °C": {"r²SCAN": -16.1, "r²SCAN+rVV10": -16.5, "PBEsol": -16.5, "RPBE": -15.6}}, "in r²SCAN": {"form": "The guest lies 0.92 Å from the nearest site, which is one of V. Sites with no atom of their own within 0.7 Å: V (0.9 Å from the guest), N (1.1 Å from the guest). An atom of N (3.0 Å from the guest) lies off the sites, or shares one.", "guest's nearest atoms' distances, Å": {"V": [2.23, 2.28, 2.38, 2.41], "N": [2.52, 2.67]}, "guest's Bader charge, e": -0.86, "guest's Bader volume, Å³": 15.9, "quanta of the guest's vibrations, meV": [28, 36, 45], "relaxation volume, Å³": 6.1, "strain energy of the fixed cell, eV": 0.03, "atoms around the guest (x y z from it, Å)": "V -0.38 -2.17 -0.35; V 2.13 -0.72 -0.36; V -1.21 -0.67 1.93; V 1.27 0.82 1.88; N 0.49 2.31 0.86; N -2.07 0.78 -1.50; V -1.21 -0.63 -2.57; N -2.03 -2.03 0.76; V -2.88 -0.65 -0.41; N 0.48 -0.64 2.92; V 1.32 0.78 -2.68; V 2.07 2.27 -0.33; V 1.30 -2.10 1.91; V -1.13 2.24 2.00; N 2.83 0.80 -1.44"}}}, "notes_on_the_results": {"doubts": ["This crystal has empty places, and in the lowest interstitial at least one of its atoms has left its own site, which may take a high barrier. The values assume that such an atom stays near, though it may go off altogether and leave the guest with a vacancy. By the quicker settings, the guest in the undisturbed crystal lies about 0.6 eV higher, and would have a higher solution energy, a stronger binding to vacancies and perhaps a lower barrier, by up to that much."]}, "run_times": ["a perfect crystal, relaxed in r²SCAN in VASP, 3 runs (1 to 9 atoms): 64 to 2,169 s each on 32 vCPUs (AMD EPYC, Intel Xeon).", "a perfect crystal, relaxed in PBEsol in VASP, 2 runs (1 to 9 atoms): 40 to 711 s each on 32 vCPUs (AMD EPYC, Intel Xeon).", "a perfect crystal, relaxed in RPBE in VASP, 2 runs (1 to 9 atoms): 37 to 875 s each on 32 vCPUs (AMD EPYC, Intel Xeon).", "a perfect crystal, relaxed in r²SCAN+rVV10 in VASP, 2 runs (1 to 9 atoms): 111 to 1,196 s each on 32 vCPUs (AMD EPYC).", "a reference gas, relaxed in r²SCAN in VASP, with its vibrations, 4 runs (2 atoms): 197 to 351 s each on 16 vCPUs (AMD EPYC).", "a reference gas, relaxed in PBEsol in VASP, with its vibrations, 4 runs (2 atoms): 118 to 195 s each on 16 vCPUs (AMD EPYC).", "a reference gas, relaxed in RPBE in VASP, with its vibrations, 4 runs (2 atoms): 90 to 185 s each on 16 vCPUs (AMD EPYC).", "a reference gas, relaxed in r²SCAN+rVV10 in VASP, with its vibrations, 4 runs (2 atoms): 550 to 1,448 s each on 16 vCPUs (AMD EPYC).", "single points in r²SCAN and r²SCAN+rVV10 in VASP, with Bader charges by critic2, and r²SCAN's levels on the fine mesh, 14 runs (107 to 109 atoms): 3,720 to 13,634 s each on 32 vCPUs (AMD EPYC, Intel Xeon).", "a PBEsol single point in VASP, on the coarse mesh, 14 runs (107 to 109 atoms): 623 to 1,425 s each on 16 vCPUs (AMD EPYC, Intel Xeon).", "a RPBE single point in VASP, on the coarse mesh, 14 runs (107 to 109 atoms): 623 to 1,203 s each on 16 vCPUs (AMD EPYC, Intel Xeon).", "a search for forms and paths with the learned potential PET-MAD-S 1.6, which only proposes structures (109 atoms): 1,524 s on 8 vCPUs (Intel Xeon).", "a search for forms and paths with the learned potential PET-OMat-S 1.0, which only proposes structures (109 atoms): 915 s on 8 vCPUs (Intel Xeon).", "the choice of the next runs, with any further paths from the learned potential PET-MAD-S 1.6, 10 runs: 2 to 671 s each on 4 vCPUs (AMD EPYC, Intel Xeon).", "a r²SCAN single point in VASP, to screen a proposed structure, 71 runs (107 to 109 atoms): 370 to 1,440 s each on 16 vCPUs (AMD EPYC, Intel Xeon).", "a r²SCAN relaxation in VASP, with the guest's force constants, 11 runs (108 to 109 atoms): 1,605 to 5,549 s each on 32 vCPUs (AMD EPYC, Intel Xeon).", "a r²SCAN search for a saddle in VASP, with the guest's force constants and a descent to its ends, 8 runs (109 atoms): 2,143 to 12,916 s each on 32 vCPUs (AMD EPYC, Intel Xeon).", "a r²SCAN search for a saddle in VASP, from an elastic band, with the guest's force constants and a descent to its ends, 2 runs (109 atoms): 3,550 to 10,854 s each on 32 vCPUs (AMD EPYC, Intel Xeon).", "PBEsol single points in VASP, with and without spin, 4 runs (108 to 109 atoms): 1,784 to 2,750 s each on 16 vCPUs (AMD EPYC, Intel Xeon).", "a search for single sites' forms with the learned potential PET-MAD-S 1.6, which only proposes structures, 2 runs (107 atoms): 292 to 509 s each on 4 vCPUs (Intel Xeon).", "a search for single sites' forms with the learned potential PET-OMat-S 1.0, which only proposes structures, 2 runs (107 atoms): 285 to 390 s each on 4 vCPUs (Intel Xeon).", "a r²SCAN relaxation in VASP, 3 runs (107 atoms): 992 to 1,092 s each on 32 vCPUs (AMD EPYC).", "a search for the guest's forms at a vacancy with the learned potential PET-MAD-S 1.6, which only proposes structures, 4 runs (108 atoms): 193 to 270 s each on 8 vCPUs (Intel Xeon).", "a search for the guest's forms at a vacancy with the learned potential PET-OMat-S 1.0, which only proposes structures, 2 runs (108 atoms): 162 to 163 s each on 8 vCPUs (Intel Xeon)."]}